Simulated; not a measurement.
{"formula": "AgInSnTe4", "space_group": "I-4", "property": "Raman spectrum", "method": {"name": "harmonic modes at Γ, from force constants by displacements in r²SCAN+rVV10, and Born charges and Raman tensors by perturbation theory in r²SCAN, with Placzek's formula for a powder's areas at 532 nm and 300 K, off resonance", "program": "The DFT code, with our own scripts for the modes, their symmetries and their areas", "known_error": "In our tests on 40 insulators, half of 110 measured Raman lines were met within 1.4%, and nine in ten within 7%; the line of largest area was the one that is measured strongest in 8 of 10 crystals (whose spectra we took from memory), and no efficiency was set against a measured one."}, "notes": ["Strongest means of largest area. Widths aren't calculated, and a narrow line may stand taller.", "Only a few kinds of bond are examined in naming a mode's motion, so it may also stretch others.", "Polar modes are given at their transverse frequencies, with only the Raman area that is scattered within about 15 cm⁻¹ of those. Their longitudinal and oblique waves scatter at other frequencies, and are left out of the lines, the total and the shares.", "Stability away from Γ wasn't calculated.", "The values leave out spin–orbit coupling.", "The remaining notes are on the crystal's structure and ground state.", "r²SCAN+rVV10 puts Cu's and Ag's filled d levels too high, so such a compound's gap is typically 0.6 to 1.1 eV too narrow, and can close.", "With spin–orbit coupling a gap in r²SCAN+rVV10 is usually too narrow, so it needn't be nearer the real one than the gap without."], "caution": "Some of these results are doubtful; see the notes after them.", "values": {"lines_allowed_by_symmetry": 13, "strongest_line_cm-1": 122, "strongest_line_percent_of_area": 29, "strongest_line_efficiency_1e-9_per_cm_per_sr": 32000, "total_efficiency_1e-9_per_cm_per_sr": 110000, "lines": [{"frequency_cm-1": 40, "symmetry": "E", "area_percent_of_strongest": null, "kinetic_energy_and_motion": "Te 52%, Ag 33%"}, {"frequency_cm-1": 55, "symmetry": "B", "area_percent_of_strongest": 2, "kinetic_energy_and_motion": "Ag 41%, Te 37%, Sn 16%"}, {"frequency_cm-1": 60, "symmetry": "E", "area_percent_of_strongest": 62, "kinetic_energy_and_motion": "Te 54%, Sn 27%"}, {"frequency_cm-1": 78, "symmetry": "B", "area_percent_of_strongest": 7, "kinetic_energy_and_motion": "Te 56%, In 35%"}, {"frequency_cm-1": 95, "symmetry": "A", "area_percent_of_strongest": 66, "kinetic_energy_and_motion": "Te 100%"}, {"frequency_cm-1": 114, "symmetry": "E", "area_percent_of_strongest": 16, "kinetic_energy_and_motion": "Te 49%, Ag 48%; stretches Ag–Te"}, {"frequency_cm-1": 122, "symmetry": "A", "area_percent_of_strongest": 100, "kinetic_energy_and_motion": "Te 100%"}, {"frequency_cm-1": 124, "symmetry": "B", "area_percent_of_strongest": 15, "kinetic_energy_and_motion": "Te 50%, Ag 44%; stretches Ag–Te"}, {"frequency_cm-1": 135, "symmetry": "A", "area_percent_of_strongest": 54, "kinetic_energy_and_motion": "Te 100%"}, {"frequency_cm-1": 147, "symmetry": "B", "area_percent_of_strongest": 5, "kinetic_energy_and_motion": "Te 58%, In 42%"}, {"frequency_cm-1": 167, "symmetry": "E", "area_percent_of_strongest": 6, "kinetic_energy_and_motion": "In 52%, Te 45%"}, {"frequency_cm-1": 180, "symmetry": "E", "area_percent_of_strongest": 6, "kinetic_energy_and_motion": "Sn 54%, Te 40%; stretches Sn–Te"}, {"frequency_cm-1": 191, "symmetry": "B", "area_percent_of_strongest": 1, "kinetic_energy_and_motion": "Sn 59%, Te 40%; stretches Sn–Te"}], "optical_modes_by_where_symmetry_allows_them": {"Raman": "3A", "Raman and infrared": "5B + 5E"}, "mean_electronic_permittivity": 10.61}, "structure": {"cell": {"a": 6.244, "c": 12.245}, "sites": [["Ag", "2a", 0, 0, 0], ["In", "2c", 0, 0.5, 0.25], ["Sn", "2b", 0, 0, 0.5], ["Te", "8g", 0.2207, 0.2768, 0.6371]], "relaxed_in": "r²SCAN+rVV10", "starting_structure": "a guess, made by putting other elements into another crystal's structure, and relaxing or resizing it with learned potentials"}, "ground_state": {"method": "r²SCAN+rVV10", "program": "dft", "energy_above_hull_meV_per_atom": 5, "magnetic_order": "none"}, "notes_on_the_results": {"notes": ["Its lines under 50 cm⁻¹ aren't counted among the strongest, in the shares or in the efficiencies. They lie close to the laser's own line, and their areas go nearly as the inverse square of an unsure frequency. As calculated, and in percent of the strongest line above 50 cm⁻¹, the area is 42 at 40 cm⁻¹.", "The line at 95 cm⁻¹ is 66% as strong as the strongest, so the calculation's error could make them change places.", "In the vibration at 122 cm⁻¹, with the largest move of an atom taken as 0.1 Å, the first-order changes of length include +0.04 Å for Sn–Te (2.78 Å long), −0.08 Å for Ag–Te (2.79 Å long) and +0.06 Å for In–Te (2.82 Å long).", "With a least direct gap of only 0.94 eV in r²SCAN+rVV10, the Raman strengths are rough, and in our test a gap of 1.2 eV gave ZnO the wrong strongest line. They grow fast as a gap narrows, so any error in the gap shows in them, and a laser of 2.33 eV that is near the real gap, or above it, gives other strengths, by resonance."]}, "run_times": {"this_property": ["r²SCAN+rVV10 finite-difference Γ-point phonons with their ground state (7 atoms, 5×5×5 k-mesh): 62 s on 16 vCPUs (AMD EPYC).", "r²SCAN DFPT permittivity and Born charges with their ground state (7 atoms, 5×5×5 k-mesh, 7×7×7 k-mesh for the density and further k-points of its own for the field's response): 99 s on 16 vCPUs (AMD EPYC).", "r²SCAN DFPT Raman tensors and χ⁽²⁾ with their ground state (7 atoms, 4×4×4 k-mesh, 9×9×9 k-mesh for the density and further k-points of its own for the field's response): 14 min on 16 vCPUs (AMD EPYC).", "Together these used 4.4 vCPU-hours."]}}